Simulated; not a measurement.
{"material": "R-3m As(0001) on I-42d ZnGeP₂(110)", "family": "metals on semiconductors and insulators", "design": {"substrate": "ZnGeP2", "film": "As", "fit": 1}, "method": "One abrupt interface between two stoichiometric slabs in vacuum, at 0 K, with the film strained to the substrate. Indices are on the axes of each space group's standard setting. Each crystal was relaxed beforehand in r²SCAN+rVV10 in VASP. The learned potential PET-MAD ranked its faces and endings, and with D3 chose the arrangement, and but for magnetic metals and some other magnets set the film's thinning and inner displacements and each slab's far face, which DFT holds as they are. r²SCAN+rVV10 in our DFT code (PAW, 480 eV, dipole correction) relaxed up to 6 Å on each side of the interface, and the same atoms of each slab alone, for up to three pairs of endings. The values are those of the pair with the highest work of separation less the cost of its two cuts, which is the potential's less what the bare slabs gain in DFT. Band edges are those of the unstrained bulk crystals in HSE06, plus any spin–orbit shift from r²SCAN in VASP, lined up by the atoms' potentials in each slab's middle, and followed to the interface along any field there.", "check_against_measurements": {"summary": "The barriers were compared with published measurements on 249 pairs, whatever face was measured and with a pair's two barriers related by its measured gap, and were 0.45 eV off for electrons and 0.53 for holes (root mean square), with the largest misses on wide gaps. Their differences between two substrates under one metal beat predicting none, though for electrons only narrowly without the gaps of over 5 eV, but those between two metals on one substrate didn't: they were 0.44 eV off against 0.38, though 70% of those measured at 0.2 eV or more had the right sign. The works were compared with those of 62 pairs, mostly from liquid drops on ceramics or glass and then raised by 28% (the median by which the solid metals' calculated surface energies exceed their liquids' measured surface tensions), and were 0.76 J/m² too high on average, most of all on nitrides, SiC and diamond, and their differences were worse than predicting none (1.04 against 0.54 J/m²). The dipole is unchecked. Where two metals' barriers were calculated to differ by 0.65 eV or more, the measured difference was typically a third of that, so a ranking of metals is the calculation's, and may not hold in real contacts. The 25 electron barriers that were calculated at 0.6 eV or less, with 1.5 eV or more for holes, were 0.5 eV too low on average. About a fifth of the library was added after this comparison: most of its magnets, ordered alloys and semimetals, every crystal of over 24 atoms, and those with Pr, Nd or a noble gas. Eleven electron barriers with those metals, seven of them Cr's, were then 0.77 eV off, or 0.43 without Cr on BN, which was 2.2 eV too low. Three more were stopped unfinished.", "properties": {"electron barrier": {"bar": "missed, with an error in a change of substrate of 0.63 eV, against a bar of 0.40 and 1.31 for predicting no change", "least_change_taken_as_resolved": "0.65 eV"}, "hole barrier": {"bar": "missed, with an error in a change of substrate of 0.80 eV, against a bar of 0.40 and 1.71 for predicting no change", "least_change_taken_as_resolved": "0.8 eV"}}, "failed": {"a barrier's change between two metals on one substrate": "an error of 0.44 eV, against a bar of 0.40 and 0.38 for predicting no change", "work of separation": "an error in a change of 1.04 J/m², against a bar of 0.45 and 0.54 for predicting no change"}}, "known_limit": "Against measurements of liquid metals on crystals with a gap, this method's works of separation did worse than predicting no change. They are those of ideal, clean faces, and can be many times the measured ones, above all on diamond, SiC and nitrides. Our DFT code often warns that a k-mesh, which is shifted off Γ, lacks the crystal's symmetry. For 107 bulk crystals with that warning, the HSE06 gaps were within 0.1 eV of VASP's. Its effect on the slabs is untested.", "warnings": ["Nothing tests how far the two crystals would react in time, or whether this interface could be grown. Other faces, endings or oxygen contents can give very different values."], "caution": "Some of these results are doubtful; see the notes after them.", "substrate": {"formula": "ZnGeP2", "space_group": "I-42d", "lattice_lengths_A": [5.432, 5.432, 10.681], "face": "(110)", "cells_in_the_ending": 1, "outer_planes_before_relaxing": "ZnGeP₂, ZnGeP₂ at 1.9 Å", "on_the_relaxed_bare_face": "each element's outermost atom lies at a depth of 0.0 Å for P, 0.7 Å for Zn and 0.8 Å for Ge", "hse06_gap_eV": 1.87, "r2scan_rvv10_gap_without_spin_orbit_coupling_eV": 1.39, "spin_orbit_coupling_included": true, "bare_ionisation_energy_eV": 5.69, "bare_electron_affinity_eV": 3.83}, "film": {"formula": "As", "space_group": "R-3m", "lattice_lengths_A": [3.765, 3.765, 10.711], "face": "(0001)", "cells_in_the_ending": 1, "outer_planes_before_relaxing": "As, As at 1.3 Å", "note": "The lattice lengths are the unstrained crystal's, and the bare levels the strained film's.", "bare_work_function_eV": 4.45}, "fit": "10 cells of As(0001) on 3 of ZnGeP₂(110), with [10-10] along [1-11], in 123.1 Å² and 224 atoms; the film is strained by +1.2% and −1.0% in the plane and +0.2% along its normal", "values": {"electron_barrier_eV": 1.14, "hole_barrier_eV": 0.73, "work_of_separation_J_per_m2": 0.34, "shortest_distance_across_A": 2.39, "interface_dipole_eV": -0.52}, "standard_errors": {}, "definitions": {"electron_barrier_eV": "The substrate's conduction edge less the Fermi level.", "hole_barrier_eV": "The Fermi level less the substrate's valence edge.", "work_of_separation_J_per_m2": "The energy to part the interface into two relaxed slabs, with the film still strained.", "shortest_distance_across_A": "The shortest distance between an atom of the substrate and one of the film.", "interface_dipole_eV": "How far joining raises the film's levels against the substrate's, from where a common vacuum level puts them."}, "search": ["the learned potential PET-MAD, with D3's dispersion, relaxed 32 placings, and has a work of separation of 0.36 J/m² for this one", "ZnGeP₂ ends, before relaxing and in one cell of its face, in ZnGeP₂, ZnGeP₂ at 1.9 Å", "As ends, before relaxing and in one cell of its face, in As, As at 1.3 Å"], "other_endings": [], "bonding": "shortest distance across 2.39 Å (As–P, the film's atom first); contacts within 1.17 times their covalent radii and 0.7 Å of both atoms' shortest: As–P 2.4 per nm² at 2.39–2.44 Å, As–Ge 0.8 per nm² at 2.49 Å, As–Zn 1.6 per nm² at 2.64–2.81 Å", "structure": {"cell_A": [[6.579, 0.0, 0.0], [0.3, 18.71, 0.0], [0.0, 0.0, 50.4]], "symbols": "P Zn Ge P P Zn Ge P P Zn Ge P P Zn Ge P P Zn Ge P P Zn Ge P P Zn Ge P P Zn Ge P P Zn Ge P P Zn Ge P P Zn Ge P P Zn Ge P P Zn Ge P P Zn Ge P P Zn Ge P P Zn Ge P P Zn Ge P P Zn Ge P P Zn Ge P P Zn Ge P P Zn Ge P P Zn Ge P P Zn Ge P P Zn Ge P P Zn Ge P P Zn Ge P P Zn Ge P P Zn Ge P P Zn Ge P P Zn Ge P P Zn Ge P P Zn Ge P P Zn Ge P P Zn Ge P P Zn Ge P P Zn Ge P As As As As As As As As As As As As As As As As As As As As As As As As As As As As As As As As As As As As As As As As As As As As As As As As As As As As As As As As As As As As As As As As As As As As As As As As As As As As As As As As", "substrate_atoms": 144, "positions_from_the_learned_potential_A": [[3.18, 2.4, 7.22], [5.2, 3.27, 7.93], [3.02, 0.32, 7.95], [5.47, 5.59, 7.46], [2.27, 5.44, 9.45], [2.29, 3.08, 9.36], [6.55, 0.01, 9.45], [0.05, 2.34, 9.51], [5.54, 5.46, 11.38], [3.57, 18.71, 11.41], [5.53, 3.13, 11.4], [3.33, 2.36, 11.39], [0.05, 2.35, 13.3], [0.0, 0.0, 13.32], [2.24, 3.12, 13.32], [2.27, 5.44, 13.33], [3.32, 2.33, 15.22], [5.53, 3.12, 15.24], [3.29, 0.0, 15.24], [5.58, 5.47, 15.25], [2.29, 5.47, 17.14], [2.24, 3.12, 17.16], [0.0, 0.0, 17.16], [6.61, 2.33, 17.17], [5.56, 5.44, 19.06], [3.29, 0.0, 19.08], [5.53, 3.12, 19.08], [3.34, 2.35, 19.1], [0.05, 2.35, 20.98], [0.0, 0.0, 21.0], [2.24, 3.12, 21.0], [2.27, 5.44, 21.02], [3.32, 2.33, 22.9], [5.53, 3.12, 22.92], [3.29, 0.0, 22.92], [5.58, 5.47, 22.94], [2.27, 5.45, 24.81], [2.23, 3.09, 24.84], [6.56, 0.01, 24.85], [6.59, 2.33, 24.82], [5.52, 5.45, 26.72], [1.18, 6.2, 26.74], [5.48, 3.12, 26.71], [3.29, 2.35, 26.79], [6.46, 2.47, 28.66], [6.37, 0.16, 28.56], [2.07, 3.24, 28.6], [1.94, 5.52, 28.8], [1.09, 8.64, 7.22], [3.11, 9.51, 7.93], [0.93, 6.55, 7.95], [3.38, 11.82, 7.46], [6.75, 11.68, 9.45], [0.19, 9.32, 9.36], [4.45, 6.24, 9.45], [4.53, 8.58, 9.51], [3.45, 11.7, 11.38], [1.18, 6.23, 11.41], [3.44, 9.37, 11.4], [1.24, 8.59, 11.39], [4.53, 8.59, 13.3], [4.49, 6.24, 13.32], [0.15, 9.36, 13.32], [6.76, 11.68, 13.33], [1.22, 8.56, 15.22], [3.44, 9.36, 15.24], [1.2, 6.24, 15.24], [3.49, 11.71, 15.25], [0.2, 11.71, 17.14], [0.15, 9.36, 17.16], [4.49, 6.24, 17.16], [4.51, 8.56, 17.17], [3.47, 11.68, 19.06], [1.2, 6.24, 19.08], [3.44, 9.36, 19.08], [1.24, 8.59, 19.1], [4.53, 8.59, 20.98], [4.49, 6.24, 21.0], [0.15, 9.36, 21.0], [6.76, 11.68, 21.02], [1.22, 8.56, 22.9], [3.44, 9.36, 22.92], [1.2, 6.24, 22.92], [3.49, 11.71, 22.94], [0.23, 11.71, 24.86], [0.15, 9.38, 24.81], [4.46, 6.23, 24.82], [4.53, 8.57, 24.83], [3.53, 11.69, 26.77], [5.74, 12.51, 26.82], [3.44, 9.37, 26.71], [1.27, 8.57, 26.7], [4.6, 8.51, 28.56], [4.09, 6.17, 28.41], [0.28, 9.28, 28.65], [0.23, 11.61, 28.91], [5.58, 14.87, 7.22], [1.01, 15.74, 7.93], [5.41, 12.79, 7.95], [1.28, 18.06, 7.46], [4.66, 17.92, 9.45], [4.68, 15.55, 9.36], [2.36, 12.48, 9.45], [2.44, 14.81, 9.51], [1.35, 17.93, 11.38], [5.67, 12.47, 11.41], [1.35, 15.6, 11.4], [5.72, 14.83, 11.39], [2.44, 14.83, 13.3], [2.39, 12.47, 13.32], [4.64, 15.59, 13.32], [4.66, 17.92, 13.33], [5.71, 14.8, 15.22], [1.35, 15.59, 15.24], [5.68, 12.47, 15.24], [1.39, 17.94, 15.25], [4.68, 17.94, 17.14], [4.64, 15.59, 17.16], [2.39, 12.47, 17.16], [2.42, 14.8, 17.17], [1.37, 17.92, 19.06], [5.68, 12.47, 19.08], [1.35, 15.59, 19.08], [5.73, 14.83, 19.1], [2.44, 14.83, 20.98], [2.39, 12.47, 21.0], [4.64, 15.59, 21.0], [4.66, 17.92, 21.02], [5.71, 14.8, 22.9], [1.35, 15.59, 22.92], [5.68, 12.47, 22.92], [1.39, 17.94, 22.94], [4.66, 17.95, 24.87], [4.65, 15.59, 24.85], [2.43, 12.5, 24.85], [2.44, 14.82, 24.84], [1.34, 17.93, 26.78], [3.25, 0.01, 26.86], [1.36, 15.59, 26.77], [5.75, 14.82, 26.77], [2.41, 14.95, 28.7], [2.26, 12.67, 28.46], [4.75, 15.44, 28.81], [4.63, 17.79, 28.75], [2.37, 11.62, 43.18], [3.45, 9.74, 41.89], [4.53, 7.85, 39.59], [2.4, 11.58, 38.31], [3.46, 9.71, 36.02], [4.53, 7.84, 34.75], [2.47, 11.48, 32.62], [3.76, 9.77, 30.45], [2.43, 15.36, 43.18], [3.51, 13.49, 41.89], [4.59, 11.59, 39.59], [2.46, 15.32, 38.31], [3.52, 13.46, 36.02], [4.58, 11.56, 34.75], [2.32, 15.17, 32.58], [3.42, 13.34, 31.32], [5.69, 13.49, 43.18], [0.19, 11.62, 41.89], [1.27, 9.72, 39.59], [5.72, 13.45, 38.31], [0.2, 11.59, 36.02], [1.24, 9.72, 34.77], [5.64, 13.51, 32.47], [0.26, 11.6, 31.32], [2.19, 0.4, 43.18], [3.57, 17.23, 41.89], [4.65, 15.33, 39.59], [2.22, 0.35, 38.31], [3.58, 17.2, 36.02], [4.68, 15.31, 34.74], [2.48, 0.6, 32.07], [3.78, 17.37, 30.92], [5.75, 17.24, 43.18], [0.25, 15.36, 41.89], [1.33, 13.46, 39.59], [5.78, 17.19, 38.31], [0.26, 15.33, 36.02], [1.46, 13.51, 34.52], [5.87, 17.2, 32.32], [6.82, 15.23, 31.06], [2.25, 4.14, 43.18], [3.33, 2.26, 41.89], [4.41, 0.36, 39.59], [2.28, 4.1, 38.31], [3.34, 2.23, 36.02], [4.4, 0.37, 34.77], [2.44, 4.18, 32.3], [3.38, 2.5, 30.74], [5.51, 2.27, 43.18], [0.01, 0.39, 41.89], [1.39, 17.2, 39.59], [5.54, 2.22, 38.31], [0.02, 0.36, 36.02], [1.39, 17.19, 34.76], [5.81, 2.2, 32.46], [0.22, 0.33, 31.15], [2.31, 7.88, 43.18], [3.39, 6.0, 41.89], [4.47, 4.1, 39.59], [2.34, 7.84, 38.31], [3.4, 5.97, 36.02], [4.55, 4.19, 34.65], [2.63, 8.06, 31.86], [3.76, 5.95, 31.13], [5.57, 6.01, 43.18], [0.07, 4.13, 41.89], [1.15, 2.23, 39.59], [5.6, 5.97, 38.31], [0.08, 4.1, 36.02], [1.09, 2.22, 34.7], [5.67, 5.89, 32.73], [0.16, 4.17, 31.3], [5.63, 9.75, 43.18], [0.13, 7.87, 41.89], [1.21, 5.98, 39.59], [5.66, 9.71, 38.31], [0.14, 7.84, 36.02], [1.23, 5.98, 34.74], [5.72, 9.51, 31.99], [0.46, 7.81, 30.66]], "relaxed_positions_A": [[3.18, 2.4, 7.22], [5.2, 3.27, 7.93], [3.02, 0.32, 7.95], [5.47, 5.59, 7.46], [2.27, 5.44, 9.45], [2.29, 3.08, 9.36], [6.55, 0.01, 9.45], [0.05, 2.34, 9.51], [5.54, 5.46, 11.38], [3.57, 18.71, 11.41], [5.53, 3.13, 11.4], [3.33, 2.36, 11.39], [0.05, 2.35, 13.3], [0.0, 0.0, 13.32], [2.24, 3.12, 13.32], [2.27, 5.44, 13.33], [3.32, 2.33, 15.22], [5.53, 3.12, 15.24], [3.29, 0.0, 15.24], [5.58, 5.47, 15.25], [2.29, 5.47, 17.14], [2.24, 3.12, 17.16], [0.0, 0.0, 17.16], [6.61, 2.33, 17.17], [5.56, 5.44, 19.06], [3.29, 0.0, 19.08], [5.53, 3.12, 19.08], [3.34, 2.35, 19.1], [0.05, 2.35, 20.98], [0.0, 0.0, 21.0], [2.24, 3.12, 21.0], [2.27, 5.44, 21.02], [3.32, 2.33, 22.9], [5.53, 3.12, 22.92], [3.29, 0.0, 22.92], [5.58, 5.47, 22.94], [2.28, 5.45, 24.8], [2.23, 3.1, 24.83], [6.57, 0.0, 24.85], [6.6, 2.33, 24.82], [5.53, 5.44, 26.72], [1.18, 6.2, 26.71], [5.51, 3.12, 26.71], [3.32, 2.33, 26.77], [6.5, 2.46, 28.67], [6.36, 0.14, 28.53], [2.1, 3.26, 28.51], [1.95, 5.5, 28.8], [1.09, 8.64, 7.22], [3.11, 9.51, 7.93], [0.93, 6.55, 7.95], [3.38, 11.82, 7.46], [6.75, 11.68, 9.45], [0.19, 9.32, 9.36], [4.45, 6.24, 9.45], [4.53, 8.58, 9.51], [3.45, 11.7, 11.38], [1.18, 6.23, 11.41], [3.44, 9.37, 11.4], [1.24, 8.59, 11.39], [4.53, 8.59, 13.3], [4.49, 6.24, 13.32], [0.15, 9.36, 13.32], [6.76, 11.68, 13.33], [1.22, 8.56, 15.22], [3.44, 9.36, 15.24], [1.2, 6.24, 15.24], [3.49, 11.71, 15.25], [0.2, 11.71, 17.14], [0.15, 9.36, 17.16], [4.49, 6.24, 17.16], [4.51, 8.56, 17.17], [3.47, 11.68, 19.06], [1.2, 6.24, 19.08], [3.44, 9.36, 19.08], [1.24, 8.59, 19.1], [4.53, 8.59, 20.98], [4.49, 6.24, 21.0], [0.15, 9.36, 21.0], [6.76, 11.68, 21.02], [1.22, 8.56, 22.9], [3.44, 9.36, 22.92], [1.2, 6.24, 22.92], [3.49, 11.71, 22.94], [0.23, 11.71, 24.86], [0.16, 9.37, 24.82], [4.47, 6.24, 24.82], [4.53, 8.57, 24.84], [3.53, 11.69, 26.77], [5.73, 12.53, 26.8], [3.45, 9.36, 26.74], [1.28, 8.56, 26.72], [4.62, 8.49, 28.59], [4.11, 6.17, 28.42], [0.3, 9.29, 28.67], [0.24, 11.61, 28.9], [5.58, 14.87, 7.22], [1.01, 15.74, 7.93], [5.41, 12.79, 7.95], [1.28, 18.06, 7.46], [4.66, 17.92, 9.45], [4.68, 15.55, 9.36], [2.36, 12.48, 9.45], [2.44, 14.81, 9.51], [1.35, 17.93, 11.38], [5.67, 12.47, 11.41], [1.35, 15.6, 11.4], [5.72, 14.83, 11.39], [2.44, 14.83, 13.3], [2.39, 12.47, 13.32], [4.64, 15.59, 13.32], [4.66, 17.92, 13.33], [5.71, 14.8, 15.22], [1.35, 15.59, 15.24], [5.68, 12.47, 15.24], [1.39, 17.94, 15.25], [4.68, 17.94, 17.14], [4.64, 15.59, 17.16], [2.39, 12.47, 17.16], [2.42, 14.8, 17.17], [1.37, 17.92, 19.06], [5.68, 12.47, 19.08], [1.35, 15.59, 19.08], [5.73, 14.83, 19.1], [2.44, 14.83, 20.98], [2.39, 12.47, 21.0], [4.64, 15.59, 21.0], [4.66, 17.92, 21.02], [5.71, 14.8, 22.9], [1.35, 15.59, 22.92], [5.68, 12.47, 22.92], [1.39, 17.94, 22.94], [4.67, 17.95, 24.86], [4.65, 15.59, 24.86], [2.43, 12.5, 24.85], [2.43, 14.82, 24.84], [1.34, 17.92, 26.78], [3.25, -0.01, 26.83], [1.36, 15.59, 26.77], [5.74, 14.84, 26.79], [2.4, 14.96, 28.72], [2.25, 12.69, 28.42], [4.75, 15.46, 28.83], [4.59, 17.83, 28.77], [2.38, 11.64, 43.16], [3.45, 9.76, 41.87], [4.53, 7.87, 39.57], [2.4, 11.6, 38.3], [3.47, 9.74, 36.0], [4.54, 7.85, 34.74], [2.43, 11.5, 32.56], [3.75, 9.72, 30.51], [2.44, 15.38, 43.16], [3.51, 13.51, 41.87], [4.59, 11.61, 39.57], [2.46, 15.34, 38.3], [3.53, 13.48, 36.0], [4.6, 11.59, 34.75], [2.3, 15.23, 32.57], [3.42, 13.41, 31.32], [5.7, 13.51, 43.16], [0.19, 11.64, 41.87], [1.27, 9.74, 39.57], [5.72, 13.47, 38.3], [0.21, 11.61, 36.0], [1.27, 9.76, 34.74], [5.61, 13.54, 32.46], [0.25, 11.65, 31.31], [2.2, 0.42, 43.16], [3.57, 17.25, 41.87], [4.65, 15.35, 39.57], [2.22, 0.37, 38.3], [3.59, 17.22, 36.0], [4.67, 15.34, 34.73], [2.41, 0.48, 32.23], [3.75, 17.31, 30.95], [5.76, 17.26, 43.16], [0.25, 15.38, 41.87], [1.33, 13.48, 39.57], [5.78, 17.21, 38.3], [0.27, 15.35, 36.0], [1.43, 13.51, 34.55], [5.83, 17.21, 32.34], [6.77, 15.27, 31.03], [2.26, 4.16, 43.16], [3.33, 2.28, 41.87], [4.41, 0.38, 39.57], [2.28, 4.12, 38.3], [3.35, 2.25, 36.0], [4.42, 0.39, 34.76], [2.39, 4.16, 32.38], [3.37, 2.38, 30.92], [5.52, 2.29, 43.16], [0.01, 0.41, 41.87], [1.39, 17.22, 39.57], [5.54, 2.25, 38.3], [0.03, 0.38, 36.0], [1.39, 17.21, 34.75], [5.65, 2.23, 32.32], [0.18, 0.31, 31.14], [2.32, 7.9, 43.16], [3.39, 6.02, 41.87], [4.47, 4.13, 39.57], [2.34, 7.86, 38.3], [3.41, 5.99, 36.0], [4.56, 4.22, 34.61], [2.6, 8.02, 31.93], [3.75, 5.92, 31.2], [5.58, 6.03, 43.16], [0.07, 4.15, 41.87], [1.15, 2.25, 39.57], [5.6, 5.99, 38.3], [0.09, 4.12, 36.0], [1.17, 2.23, 34.73], [5.69, 5.93, 32.76], [0.14, 4.24, 31.24], [5.64, 9.77, 43.16], [0.13, 7.89, 41.87], [1.21, 6.0, 39.57], [5.66, 9.73, 38.3], [0.15, 7.86, 36.0], [1.22, 5.98, 34.74], [5.76, 9.53, 32.02], [0.45, 7.84, 30.68]], "largest_force_eV_per_A": 0.076}, "notes_on_the_results": {"warnings": ["As has few states at its Fermi level, which its faces, strain or doping can therefore move, and it's calculated without spin–orbit coupling."]}, "run_times": ["structure search with the learned potential PET-MAD and D3 (224 atoms): 469 s on 16 vCPUs (AMD EPYC).", "r²SCAN+rVV10 potentials and edges of a bulk crystal in our DFT code (8 atoms): 5 s on 16 vCPUs (AMD EPYC).", "HSE06 band edges of a bulk crystal in our DFT code (8 atoms): 21 s on 16 vCPUs (AMD EPYC).", "r²SCAN+rVV10 relaxation of a slab in our DFT code, 3 runs (80 to 224 atoms): 54 to 1,785 s each on 16 vCPUs (Intel Xeon).", "r²SCAN+rVV10 single point of a slab in our DFT code, 2 runs (144 to 224 atoms): 198 to 361 s each on 60 vCPUs (AMD EPYC).", "r²SCAN+rVV10 single point of a slab in our DFT code (80 atoms): 110 s on 16 vCPUs (Intel Xeon)."]}